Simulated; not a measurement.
{"material": "amorphous Si₆₆Y₂₆Al₈ oxide", "family": "silicate, aluminate and oxynitride glasses", "design": {"Al": 8, "Mg": 0, "Sr": 0, "La": 0, "Y": 26, "Sc": 0, "Ta": 0, "Ti": 0, "nitrogen": 0}, "nominal_atomic_percent": {"Si": 23.32, "Y": 9.19, "Al": 2.83, "O": 64.66}, "method": "One small cell of this glass, which a learned potential quenched from the melt. r²SCAN in the DFT code relaxed the atoms without spin, in a cell whose volume the potential had set, and HSE06 was run on the result. A gap lies between a cell's highest filled and lowest empty levels at Γ, so tail and defect states count. The formation energy is from the elements' crystals and O₂ and N₂ molecules, with no correction. The quench is many orders of magnitude faster than any real melt's, and the glass has no hydrogen or pores, so a deposited film may be denser or lighter. This composition may crystallise or unmix when it is really melted.", "check_against_measurements": "None of these values has been checked against measurements.", "atoms_in_the_cell": {"Al": 2, "O": 53, "Si": 19, "Y": 8}, "shows_crystalline_order": false, "formation_energy_ev_per_atom": -3.172, "r2scan_gap_ev": 5.088, "hse06_gap_ev": 6.178, "relaxation": {"converged": true, "steps": 10, "energy_change_ev": -0.093, "largest_force_left_ev_per_angstrom": 0.015}, "structure_from_the_learned_potential": {"cubic_cell_side_angstrom": 10.517, "positions_angstrom": {"Al": [[6.399, 8.813, 9.277], [5.537, 5.322, 3.212]], "O": [[6.115, 8.844, 7.486], [9.754, 4.916, 7.083], [7.238, 0.692, 5.442], [3.839, 6.245, 10.082], [8.736, 7.245, 1.275], [0.916, 0.058, 7.838], [5.589, 2.548, 9.389], [6.195, 4.027, 5.834], [1.688, 7.027, 2.485], [4.461, 0.275, 6.348], [3.336, 8.476, 6.648], [4.529, 1.119, 3.153], [6.103, 7.366, 10.146], [3.298, 1.226, 8.969], [0.257, 9.823, 2.492], [8.097, 3.0, 10.354], [3.592, 0.3, 0.89], [4.43, 5.809, 4.515], [1.293, 3.309, 6.23], [8.053, 8.213, 3.576], [2.656, 9.197, 9.642], [0.554, 1.82, 3.399], [8.93, 0.458, 7.339], [2.358, 6.071, 7.832], [9.826, 6.299, 3.529], [4.87, 5.489, 7.626], [9.627, 7.674, 6.933], [0.169, 8.058, 10.1], [5.095, 3.616, 2.935], [5.441, 8.606, 5.103], [1.688, 6.172, 4.872], [5.261, 10.062, 9.566], [9.743, 0.877, 9.926], [2.601, 2.727, 2.021], [1.691, 10.409, 4.788], [8.538, 1.19, 1.701], [0.028, 2.84, 1.03], [3.522, 9.12, 2.663], [9.597, 0.117, 4.759], [6.016, 9.875, 1.882], [4.07, 2.736, 7.066], [7.444, 6.283, 6.782], [7.155, 4.278, 8.294], [0.947, 4.426, 2.974], [4.961, 6.362, 1.911], [8.104, 8.934, 9.941], [6.086, 4.795, 0.13], [9.23, 2.611, 5.81], [3.303, 3.932, 9.158], [3.369, 2.737, 4.635], [7.271, 5.702, 3.132], [8.842, 6.435, 9.125], [10.363, 2.518, 8.144]], "Si": [[6.381, 5.011, 7.068], [8.754, 1.055, 5.808], [0.452, 0.237, 3.814], [10.148, 0.911, 8.36], [0.996, 2.951, 2.333], [9.218, 2.004, 0.512], [5.289, 6.222, 0.362], [10.301, 3.42, 6.788], [6.764, 3.65, 9.736], [0.9, 5.982, 3.45], [4.515, 10.305, 2.168], [4.804, 9.206, 6.489], [3.562, 5.488, 8.703], [4.124, 2.614, 8.686], [8.991, 6.291, 7.489], [8.426, 6.769, 2.879], [3.834, 2.628, 3.067], [9.114, 7.64, 10.195], [3.739, 10.401, 9.839]], "Y": [[2.379, 1.19, 6.4], [5.51, 2.026, 5.371], [8.102, 9.676, 1.802], [7.64, 8.599, 5.72], [3.422, 7.702, 4.301], [1.707, 8.768, 1.215], [3.062, 4.683, 5.85], [1.438, 8.239, 7.981]]}}, "structure_relaxed_by_dft": {"cubic_cell_side_angstrom": 10.517, "positions_angstrom": {"Al": [[6.402, 8.794, 9.259], [5.556, 5.315, 3.191]], "O": [[6.136, 8.834, 7.464], [9.76, 4.942, 7.054], [7.264, 0.639, 5.439], [3.839, 6.237, 10.102], [8.751, 7.261, 1.269], [0.91, 0.078, 7.834], [5.569, 2.532, 9.42], [6.207, 4.022, 5.833], [1.709, 7.025, 2.508], [4.501, 0.273, 6.344], [3.334, 8.511, 6.667], [4.517, 1.121, 3.145], [6.118, 7.33, 10.101], [3.301, 1.217, 8.944], [0.248, 9.828, 2.501], [8.091, 2.982, 10.374], [3.588, 0.315, 0.872], [4.441, 5.792, 4.499], [1.28, 3.3, 6.231], [8.057, 8.22, 3.56], [2.66, 9.199, 9.64], [0.547, 1.829, 3.408], [8.933, 0.476, 7.359], [2.341, 6.097, 7.874], [9.84, 6.332, 3.534], [4.839, 5.455, 7.624], [9.553, 7.68, 6.904], [0.157, 8.08, 10.081], [5.103, 3.618, 2.89], [5.436, 8.602, 5.09], [1.7, 6.174, 4.881], [5.251, 10.037, 9.553], [9.763, 0.879, 9.949], [2.595, 2.736, 2.027], [1.711, 10.423, 4.767], [8.545, 1.189, 1.72], [0.021, 2.858, 1.044], [3.494, 9.133, 2.643], [9.625, 0.11, 4.788], [5.989, 9.867, 1.882], [4.105, 2.738, 7.065], [7.406, 6.26, 6.811], [7.133, 4.238, 8.306], [0.955, 4.435, 2.999], [4.985, 6.397, 1.916], [8.102, 8.931, 9.939], [6.074, 4.777, 0.152], [9.227, 2.61, 5.813], [3.288, 3.917, 9.15], [3.399, 2.758, 4.632], [7.292, 5.694, 3.119], [8.856, 6.428, 9.119], [10.334, 2.548, 8.159]], "Si": [[6.357, 4.981, 7.089], [8.773, 1.052, 5.823], [0.457, 0.247, 3.814], [10.153, 0.94, 8.376], [0.993, 2.962, 2.347], [9.221, 2.005, 0.54], [5.296, 6.216, 0.362], [10.29, 3.429, 6.791], [6.75, 3.629, 9.761], [0.903, 5.99, 3.466], [4.495, 10.313, 2.156], [4.815, 9.197, 6.481], [3.546, 5.477, 8.729], [4.125, 2.61, 8.682], [8.954, 6.292, 7.482], [8.435, 6.775, 2.87], [3.841, 2.637, 3.057], [9.109, 7.633, 10.188], [3.74, 10.407, 9.828]], "Y": [[2.402, 1.172, 6.381], [5.537, 2.024, 5.372], [8.069, 9.677, 1.781], [7.653, 8.639, 5.685], [3.432, 7.67, 4.246], [1.678, 8.762, 1.237], [3.055, 4.677, 5.852], [1.461, 8.259, 8.01]]}}, "run_times": ["a learned potential's quench at 7 K/ps in LAMMPS, 4 melts to a run, 4 runs (399 atoms): 3,079 to 3,616 s each on 4 vCPUs (AMD EPYC, Intel Xeon).", "a learned potential's quench of 6 small cells in LAMMPS (82 atoms): 242 s on 4 vCPUs (AMD EPYC).", "r²SCAN relaxation, 6 runs (82 atoms): 19 to 42 s each on 16 vCPUs (AMD EPYC, Intel Xeon).", "r²SCAN single point, 6 runs (82 atoms): 6 to 17 s each on 16 vCPUs (AMD EPYC, Intel Xeon).", "HSE06 single point, 6 runs (82 atoms): 12 to 31 s each on 16 vCPUs (AMD EPYC, Intel Xeon)."]}